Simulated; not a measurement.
{"material": "F-43m CuI(110) on F-43m SiC(110)", "family": "junctions of semiconductors and insulators", "design": {"substrate": "SiC", "film": "CuI", "fit": 1}, "method": "One abrupt interface between two stoichiometric slabs in vacuum, at 0 K, with the film strained to the substrate. Indices are on the axes of each space group's standard setting. Each crystal was relaxed beforehand in r²SCAN+rVV10 in VASP. The learned potential PET-MAD ranked its faces and endings, and with D3 chose the arrangement, and but for magnetic metals and some other magnets set the film's thinning and inner displacements and each slab's far face, which DFT holds as they are. r²SCAN+rVV10 in our DFT code (PAW, 480 eV, dipole correction) relaxed up to 6 Å on each side of the interface, and the same atoms of each slab alone, for up to three pairs of endings. The values are those of the pair with the highest work of separation less the cost of its two cuts, which is the potential's less what the bare slabs gain in DFT. Band edges are those of the unstrained bulk crystals in HSE06, plus any spin–orbit shift from r²SCAN in VASP, lined up by the atoms' potentials in each slab's middle, and followed to the interface along any field there.", "check_against_measurements": {"summary": "The valence offsets were compared with published measurements on 103 pairs, whatever face was measured, and the conduction offsets on 40, many of them derived from measured gaps. They were 0.91 and 0.93 eV off (root mean square). Half of the valence offsets were within 0.38 eV, but 19 missed by over 1 eV, and the worst by 3.9 eV. Sorted afterwards, those with a face that is said to be made neutral by a partly filled plane, or with a warning of a field, did no better than predicting no change, and those with a gap of over 6 eV were about 1.2 eV off. The work and the dipole are unchecked. About a fifth of the library was added after this comparison: most of its magnets, ordered alloys and semimetals, every crystal of over 24 atoms, and those with Pr, Nd or a noble gas.", "properties": {"valence offset": {"bar": "missed, with a mean error in a change of 0.92 eV, against a bar of 0.35 and 1.76 for predicting no change", "least_change_taken_as_resolved": "0.95 eV"}, "conduction offset": {"bar": "missed, with a mean error in a change of 0.70 eV, against a bar of 0.35 and 1.42 for predicting no change", "least_change_taken_as_resolved": "0.95 eV"}}}, "known_limit": "Our DFT code often warns that a k-mesh, which is shifted off Γ, lacks the crystal's symmetry. For 107 bulk crystals with that warning, the HSE06 gaps were within 0.1 eV of VASP's. Its effect on the slabs is untested.", "warnings": ["Nothing tests how far the two crystals would react in time, or whether this interface could be grown. Other faces, endings or oxygen contents can give very different values."], "caution": "Some of these results are doubtful; see the notes after them.", "substrate": {"formula": "SiC", "space_group": "F-43m", "lattice_lengths_A": [4.35, 4.35, 4.35], "face": "(110)", "cells_in_the_ending": 1, "outer_planes_before_relaxing": "SiC, SiC at 1.5 Å", "on_the_relaxed_bare_face": "each element's outermost atom lies at a depth of 0.0 Å for C and 0.2 Å for Si", "hse06_gap_eV": 2.22, "r2scan_rvv10_gap_without_spin_orbit_coupling_eV": 1.68, "spin_orbit_coupling_included": false, "bare_ionisation_energy_eV": 6.72, "bare_electron_affinity_eV": 4.49}, "film": {"formula": "CuI", "space_group": "F-43m", "lattice_lengths_A": [5.985, 5.985, 5.985], "face": "(110)", "cells_in_the_ending": 1, "outer_planes_before_relaxing": "CuI, CuI at 2.1 Å", "on_the_relaxed_bare_face": "each element's outermost atom lies at a depth of 0.0 Å for I and 1.1 Å for Cu", "note": "The lattice lengths are the unstrained crystal's, and the bare levels the strained film's.", "hse06_gap_eV": 2.56, "r2scan_rvv10_gap_without_spin_orbit_coupling_eV": 1.67, "spin_orbit_coupling_included": true, "bare_ionisation_energy_eV": 5.39, "bare_electron_affinity_eV": 2.83}, "fit": "1 cell of CuI(110) on 2 of SiC(110), with [1-10] along [001], in 26.8 Å² and 66 atoms; the film is strained by +2.8% and +2.8% in the plane and −2.2% along its normal", "values": {"valence_offset_eV": 0.53, "conduction_offset_eV": 0.87, "work_of_separation_J_per_m2": 1.12, "shortest_distance_across_A": 1.94, "interface_dipole_eV": -0.8, "alignment": "staggered (type II), with the lower conduction edge in SiC and the higher valence edge in CuI"}, "standard_errors": {}, "definitions": {"valence_offset_eV": "The film's valence edge less the substrate's.", "conduction_offset_eV": "The film's conduction edge less the substrate's.", "work_of_separation_J_per_m2": "The energy to part the interface into two relaxed slabs, with the film still strained.", "shortest_distance_across_A": "The shortest distance between an atom of the substrate and one of the film.", "interface_dipole_eV": "How far joining raises the film's levels against the substrate's, from where a common vacuum level puts them."}, "search": ["the learned potential PET-MAD, with D3's dispersion, relaxed 32 placings, and has a work of separation of 1.13 J/m² for this one", "SiC ends, before relaxing and in one cell of its face, in SiC, SiC at 1.5 Å", "CuI ends, before relaxing and in one cell of its face, in CuI, CuI at 2.1 Å"], "other_endings": [], "bonding": "shortest distance across 1.94 Å (Cu–C, the film's atom first); contacts within 1.17 times their covalent radii and 0.7 Å of both atoms' shortest: Cu–C 3.7 per nm² at 1.94 Å, I–Si 3.7 per nm² at 2.65 Å", "structure": {"cell_A": [[0.0, 4.35, 0.0], [-6.152, 0.0, 0.0], [0.0, 0.0, 50.4]], "symbols": "Si C Si C Si C Si C Si C Si C Si C Si C Si C Si C Si C Si C Si C Si C Si C Si C Si C Si C Si C Si C Si C Si C Si C Si C Cu I Cu I Cu I Cu I Cu I Cu I Cu I Cu I Cu I", "substrate_atoms": 48, "positions_from_the_learned_potential_A": [[-1.54, 1.95, 7.71], [-3.08, 1.13, 7.47], [-3.08, 0.0, 8.94], [-1.54, 3.29, 8.98], [-1.54, 2.17, 10.55], [-3.08, 1.08, 10.52], [-3.08, 0.0, 12.06], [-1.54, 3.27, 12.07], [-1.54, 2.18, 13.6], [-3.08, 1.09, 13.6], [-3.08, 0.0, 15.14], [-1.54, 3.26, 15.14], [-1.54, 2.18, 16.68], [-3.08, 1.09, 16.68], [-3.08, 0.0, 18.22], [-1.54, 3.26, 18.22], [-1.54, 2.18, 19.75], [-3.08, 1.09, 19.76], [-3.07, 4.35, 21.29], [-1.54, 3.26, 21.29], [-1.55, 2.18, 22.86], [-3.08, 1.1, 22.85], [-3.06, 4.24, 24.28], [-1.54, 3.3, 24.31], [-4.62, 1.95, 7.71], [-0.0, 1.13, 7.47], [-0.0, 0.0, 8.94], [-4.62, 3.29, 8.98], [-4.62, 2.17, 10.55], [-0.0, 1.08, 10.52], [-0.0, 0.0, 12.06], [-4.62, 3.27, 12.07], [-4.61, 2.18, 13.6], [0.0, 1.09, 13.6], [-6.15, 0.0, 15.14], [-4.61, 3.26, 15.14], [-4.61, 2.18, 16.68], [-6.15, 1.09, 16.68], [-6.15, 0.0, 18.22], [-4.61, 3.26, 18.22], [-4.61, 2.18, 19.75], [-6.15, 1.09, 19.75], [-0.0, 4.35, 21.27], [-4.61, 3.26, 21.29], [-4.61, 2.16, 22.84], [-0.0, 1.12, 22.83], [-0.02, 4.14, 24.1], [-4.62, 3.29, 24.31], [-3.93, 3.02, 41.8], [-3.19, 0.84, 42.93], [-1.67, 0.85, 40.88], [-0.15, 3.02, 40.81], [-4.56, 3.01, 38.92], [-3.12, 0.83, 38.7], [-1.44, 0.83, 36.71], [-6.11, 3.0, 36.71], [-4.51, 3.0, 34.64], [-3.03, 0.83, 34.64], [-1.44, 0.83, 32.57], [-6.11, 3.0, 32.57], [-4.51, 3.0, 30.51], [-3.06, 0.83, 30.53], [-1.38, 0.8, 28.54], [-6.14, 3.0, 28.44], [-5.09, 2.9, 26.14], [-3.15, 1.01, 26.64]], "relaxed_positions_A": [[-1.54, 1.95, 7.71], [-3.08, 1.13, 7.47], [-3.08, 0.0, 8.94], [-1.54, 3.29, 8.98], [-1.54, 2.17, 10.55], [-3.08, 1.08, 10.52], [-3.08, 0.0, 12.06], [-1.54, 3.27, 12.07], [-1.54, 2.18, 13.6], [-3.08, 1.09, 13.6], [-3.08, 0.0, 15.14], [-1.54, 3.26, 15.14], [-1.54, 2.18, 16.68], [-3.08, 1.09, 16.68], [-3.08, 0.0, 18.22], [-1.54, 3.26, 18.22], [-1.54, 2.18, 19.76], [-3.08, 1.09, 19.76], [-3.08, 4.35, 21.3], [-1.54, 3.26, 21.29], [-1.55, 2.19, 22.87], [-3.08, 1.11, 22.86], [-3.05, 4.24, 24.27], [-1.55, 3.28, 24.34], [-4.62, 1.95, 7.71], [-0.0, 1.13, 7.47], [-0.0, 0.0, 8.94], [-4.62, 3.29, 8.98], [-4.62, 2.17, 10.55], [-0.0, 1.08, 10.52], [-0.0, 0.0, 12.06], [-4.62, 3.27, 12.07], [-4.61, 2.18, 13.6], [0.0, 1.09, 13.6], [-6.15, 0.0, 15.14], [-4.61, 3.26, 15.14], [-4.61, 2.18, 16.68], [-6.15, 1.09, 16.68], [-6.15, 0.0, 18.22], [-4.61, 3.26, 18.22], [-4.61, 2.18, 19.76], [-6.15, 1.09, 19.75], [-0.01, 4.34, 21.28], [-4.62, 3.26, 21.3], [-4.62, 2.17, 22.86], [-0.01, 1.12, 22.83], [-0.03, 4.16, 24.13], [-4.63, 3.31, 24.33], [-3.9, 3.01, 41.84], [-3.16, 0.83, 42.96], [-1.64, 0.84, 40.91], [-0.12, 3.01, 40.84], [-4.53, 3.0, 38.95], [-3.09, 0.82, 38.74], [-1.41, 0.82, 36.74], [-6.08, 2.99, 36.74], [-4.48, 2.99, 34.67], [-3.0, 0.82, 34.67], [-1.41, 0.82, 32.6], [-6.08, 2.99, 32.6], [-4.49, 2.98, 30.51], [-3.03, 0.81, 30.57], [-1.36, 0.78, 28.56], [-6.12, 2.97, 28.46], [-4.97, 2.81, 26.18], [-3.14, 0.94, 26.7]], "largest_force_eV_per_A": 0.014}, "notes_on_the_results": {"warnings": ["Alone, the slab of CuI has rearranged, moving an atom of Cu by 1.2 Å. Its bare levels are that slab's, and the work is measured against it."]}, "run_times": ["structure search with the learned potential PET-MAD and D3 (66 atoms): 172 s on 16 vCPUs (AMD EPYC).", "r²SCAN+rVV10 potentials and edges of a bulk crystal in our DFT code, 2 runs (2 atoms): 6 to 13 s each on 16 vCPUs (Intel Xeon).", "HSE06 band edges of a bulk crystal in our DFT code, 2 runs (2 atoms): 7 to 8 s each on 16 vCPUs (AMD EPYC, Intel Xeon).", "r²SCAN+rVV10 relaxation of a slab in our DFT code, 3 runs (18 to 66 atoms): 16 to 149 s each on 16 vCPUs (AMD EPYC).", "r²SCAN+rVV10 single point of a slab in our DFT code, 3 runs (18 to 66 atoms): 13 to 61 s each on 16 vCPUs (AMD EPYC)."]}